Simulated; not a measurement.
{"material": "Pmc2₁ InGaN₂(100) [wurtzite (11-20)] on F-43m ZnSe(100)", "family": "junctions of semiconductors and insulators", "design": {"substrate": "ZnSe", "film": "InGaN2", "fit": 1}, "method": "One abrupt interface between two stoichiometric slabs in vacuum, at 0 K, with the film strained to the substrate. Indices are on the axes of each space group's standard setting. Each crystal was relaxed beforehand in r²SCAN+rVV10 in VASP. The learned potential PET-MAD ranked its faces and endings, and with D3 chose the arrangement, and but for magnetic metals and some other magnets set the film's thinning and inner displacements and each slab's far face, which DFT holds as they are. r²SCAN+rVV10 in our DFT code (PAW, 480 eV, dipole correction) relaxed up to 6 Å on each side of the interface, and the same atoms of each slab alone, for up to three pairs of endings. The values are those of the pair with the highest work of separation less the cost of its two cuts, which is the potential's less what the bare slabs gain in DFT. Band edges are those of the unstrained bulk crystals in HSE06, plus any spin–orbit shift from r²SCAN in VASP, lined up by the atoms' potentials in each slab's middle, and followed to the interface along any field there.", "check_against_measurements": {"summary": "The valence offsets were compared with published measurements on 103 pairs, whatever face was measured, and the conduction offsets on 40, many of them derived from measured gaps. They were 0.91 and 0.93 eV off (root mean square). Half of the valence offsets were within 0.38 eV, but 19 missed by over 1 eV, and the worst by 3.9 eV. Sorted afterwards, those with a face that is said to be made neutral by a partly filled plane, or with a warning of a field, did no better than predicting no change, and those with a gap of over 6 eV were about 1.2 eV off. The work and the dipole are unchecked. About a fifth of the library was added after this comparison: most of its magnets, ordered alloys and semimetals, every crystal of over 24 atoms, and those with Pr, Nd or a noble gas.", "properties": {"valence offset": {"bar": "missed, with a mean error in a change of 0.92 eV, against a bar of 0.35 and 1.76 for predicting no change", "least_change_taken_as_resolved": "0.95 eV"}, "conduction offset": {"bar": "missed, with a mean error in a change of 0.70 eV, against a bar of 0.35 and 1.42 for predicting no change", "least_change_taken_as_resolved": "0.95 eV"}}}, "known_limit": "Our DFT code often warns that a k-mesh, which is shifted off Γ, lacks the crystal's symmetry. For 107 bulk crystals with that warning, the HSE06 gaps were within 0.1 eV of VASP's. Its effect on the slabs is untested.", "warnings": ["Under this face, InGaN₂'s ordered cell has planes with unlike shares of In and Ga, where a random alloy's are alike. So its bare levels and the values belong to this ordering and ending, and needn't be the alloy's.", "InGaN₂ is a small ordered cell, which stands for a crystal whose mixed atoms are usually disordered. Its gap and band edges may differ from a random one's by a few tenths of an eV.", "Nothing tests how far the two crystals would react in time, or whether this interface could be grown. Other faces, endings or oxygen contents can give very different values."], "caution": "Some of these results are doubtful; see the notes after them.", "substrate": {"formula": "ZnSe", "space_group": "F-43m", "lattice_lengths_A": [5.645, 5.645, 5.645], "face": "(100)", "cells_in_the_ending": 2, "outer_planes_before_relaxing": "Zn, Se₂ at 1.4 Å, Zn₂ at 2.8 Å", "on_the_relaxed_bare_face": "each element's outermost atom lies at a depth of 0.0 Å for Zn and 0.1 Å for Se", "hse06_gap_eV": 2.34, "r2scan_rvv10_gap_without_spin_orbit_coupling_eV": 1.87, "spin_orbit_coupling_included": true, "bare_ionisation_energy_eV": 5.85, "bare_electron_affinity_eV": 3.51}, "film": {"formula": "InGaN2", "space_group": "Pmc2_1", "lattice_lengths_A": [3.341, 5.848, 5.45], "face": "(100)", "cells_in_the_ending": 1, "outer_planes_before_relaxing": "In₂N₂, Ga₂N₂ at 1.7 Å", "on_the_relaxed_bare_face": "each element's outermost atom lies at a depth of 0.0 Å for N, 0.1 Å for In and 1.6 Å for Ga", "note": "The lattice lengths are the unstrained crystal's, and the bare levels the strained film's.", "hse06_gap_eV": 1.59, "r2scan_rvv10_gap_without_spin_orbit_coupling_eV": 0.82, "spin_orbit_coupling_included": true, "bare_ionisation_energy_eV": 5.57, "bare_electron_affinity_eV": 3.98}, "fit": "1 cell of InGaN₂(100) on 2 of ZnSe(100), with [010] along [001], in 31.9 Å² and 84 atoms; the film is strained by +3.6% and −3.5% in the plane and +0.5% along its normal", "values": {"valence_offset_eV": 0.21, "conduction_offset_eV": -0.54, "work_of_separation_J_per_m2": 1.54, "shortest_distance_across_A": 1.92, "interface_dipole_eV": -0.07, "alignment": "straddling (type I), with the lower conduction edge in InGaN₂ and the higher valence edge in InGaN₂"}, "standard_errors": {}, "definitions": {"valence_offset_eV": "The film's valence edge less the substrate's.", "conduction_offset_eV": "The film's conduction edge less the substrate's.", "work_of_separation_J_per_m2": "The energy to part the interface into two relaxed slabs, with the film still strained.", "shortest_distance_across_A": "The shortest distance between an atom of the substrate and one of the film.", "interface_dipole_eV": "How far joining raises the film's levels against the substrate's, from where a common vacuum level puts them."}, "search": ["the learned potential PET-MAD, with D3's dispersion, relaxed 32 placings of 4 pairs of endings, and has a work of separation of 1.50 J/m² for this one", "ZnSe(100) is made neutral by a partly filled outer plane, and ends, before relaxing and in 2 cells of its face, in Zn, Se₂ at 1.4 Å, Zn₂ at 2.8 Å", "InGaN₂ ends, before relaxing and in one cell of its face, in In₂N₂, Ga₂N₂ at 1.7 Å", "InGaN₂'s indices are on its ordered cell's axes, and its (100) is the (11-20) face of its parent wurtzite"], "other_endings": ["in the same DFT with InGaN₂ ending in Ga₂N₂, In₂N₂ at 1.7 Å, which ranks 0.28 J/m² behind: valence offset −0.15 eV, conduction offset −0.89 eV, dipole +0.70 eV and work of separation 1.26 J/m², with a bare ionisation energy of 6.70 eV for InGaN₂ and N–Zn nearest across (its joined cell's furthest atom, of Zn, moved 1.21 Å; less sure, for a rearranged joined cell and a rearranged bare slab)", "in the same DFT with ZnSe ending in Se, Zn₂ at 1.4 Å, Se₂ at 2.8 Å and InGaN₂ ending in Ga₂N₂, In₂N₂ at 1.7 Å, which ranks 0.57 J/m² behind: valence offset −0.57 eV, conduction offset −1.32 eV, dipole −1.11 eV and work of separation 1.26 J/m², with a bare ionisation energy of 7.23 eV for ZnSe, a bare ionisation energy of 6.70 eV for InGaN₂ and N–Zn nearest across (its joined cell's furthest atom, of Se, moved 0.66 Å)"], "bonding": "shortest distance across 1.92 Å (N–Zn, the film's atom first); contacts within 1.17 times their covalent radii and 0.7 Å of both atoms' shortest: N–Zn 3.1 per nm² at 1.92 Å, In–Se 6.3 per nm² at 2.70–2.78 Å", "structure": {"cell_A": [[3.991, 3.991, 0.0], [-3.991, 3.991, 0.0], [0.0, 0.0, 56.0]], "symbols": "Zn Se Se Zn Zn Se Se Zn Zn Se Se Zn Zn Se Se Zn Zn Se Se Zn Zn Se Se Zn Zn Se Se Zn Ga Ga N N In In N N Ga Ga N N In In N N Ga Ga N N In In N N Ga Ga N N In In N N Ga Ga N N In In N N Ga Ga N N In In N N Ga Ga N N In In N N", "substrate_atoms": 28, "positions_from_the_learned_potential_A": [[1.99, 2.0, 7.28], [-0.25, 2.0, 7.4], [0.24, 5.99, 7.4], [3.99, 3.99, 8.86], [-0.0, 3.99, 8.86], [1.99, 3.98, 10.29], [-2.0, 4.0, 10.29], [2.0, 2.0, 11.7], [2.0, 5.99, 11.7], [-0.0, 2.0, 13.11], [-0.0, 5.99, 13.11], [0.0, 0.0, 14.53], [0.0, 3.99, 14.53], [2.0, 3.99, 15.94], [-2.0, 3.99, 15.94], [2.0, 2.0, 17.35], [-2.0, 2.0, 17.35], [0.0, 2.0, 18.76], [0.0, 5.99, 18.76], [-3.94, 4.0, 20.16], [-0.03, 3.99, 20.16], [2.01, 3.99, 21.52], [-1.99, 3.96, 21.63], [1.99, 2.05, 22.94], [1.92, 5.88, 23.01], [0.01, 2.04, 24.33], [-0.03, 6.12, 24.44], [-0.81, 4.04, 25.37], [2.22, 3.0, 48.42], [-0.76, 4.02, 48.41], [-0.39, 5.81, 48.72], [0.43, 2.63, 48.72], [0.98, 5.9, 47.08], [0.34, 1.26, 47.08], [2.45, 4.27, 46.98], [-2.03, 3.78, 46.98], [2.3, 3.21, 45.3], [-0.97, 3.93, 45.3], [-0.33, 5.77, 45.35], [0.47, 2.57, 45.35], [0.98, 5.85, 43.66], [0.38, 1.27, 43.66], [2.48, 4.25, 43.66], [-2.02, 3.76, 43.66], [2.31, 3.22, 41.98], [-0.98, 3.93, 41.98], [-0.34, 5.76, 41.98], [0.48, 2.59, 41.98], [0.98, 5.85, 40.3], [0.38, 1.27, 40.3], [2.48, 4.25, 40.3], [-2.02, 3.76, 40.3], [2.31, 3.22, 38.62], [-0.98, 3.93, 38.62], [-0.34, 5.76, 38.62], [0.48, 2.59, 38.62], [0.98, 5.85, 36.94], [0.38, 1.27, 36.94], [2.48, 4.25, 36.94], [-2.02, 3.76, 36.94], [2.31, 3.22, 35.26], [-0.98, 3.93, 35.26], [-0.34, 5.76, 35.26], [0.48, 2.59, 35.26], [0.98, 5.85, 33.58], [0.38, 1.27, 33.58], [2.48, 4.25, 33.58], [-2.02, 3.76, 33.58], [2.31, 3.22, 31.9], [-0.98, 3.93, 31.9], [-0.34, 5.76, 31.9], [0.48, 2.59, 31.91], [0.99, 5.87, 30.24], [0.37, 1.28, 30.21], [2.47, 4.26, 30.27], [-2.0, 3.78, 30.22], [2.3, 3.26, 28.56], [-0.94, 3.96, 28.58], [-0.33, 5.8, 28.53], [0.47, 2.59, 28.51], [1.12, 5.89, 26.95], [0.34, 1.18, 26.87], [2.45, 4.31, 27.0], [-1.96, 3.84, 26.89]], "relaxed_positions_A": [[1.99, 2.0, 7.28], [-0.25, 2.0, 7.4], [0.24, 5.99, 7.4], [3.99, 3.99, 8.86], [-0.0, 3.99, 8.86], [1.99, 3.98, 10.29], [-2.0, 4.0, 10.29], [2.0, 2.0, 11.7], [2.0, 5.99, 11.7], [0.0, 2.0, 13.11], [0.0, 5.99, 13.11], [0.0, 0.0, 14.53], [0.0, 3.99, 14.53], [2.0, 3.99, 15.94], [-2.0, 3.99, 15.94], [2.0, 2.0, 17.35], [-2.0, 2.0, 17.35], [0.0, 2.0, 18.76], [0.0, 5.99, 18.76], [-3.94, 4.0, 20.16], [-0.03, 3.99, 20.17], [2.01, 4.0, 21.51], [-1.99, 3.96, 21.63], [1.98, 2.05, 22.94], [1.91, 5.87, 23.03], [0.01, 2.05, 24.33], [-0.05, 6.12, 24.44], [-0.81, 4.05, 25.39], [2.22, 3.0, 48.42], [-0.76, 4.02, 48.42], [-0.39, 5.81, 48.73], [0.43, 2.63, 48.73], [0.98, 5.9, 47.09], [0.34, 1.26, 47.09], [2.45, 4.27, 46.98], [-2.03, 3.78, 46.98], [2.3, 3.21, 45.31], [-0.97, 3.93, 45.31], [-0.33, 5.77, 45.35], [0.46, 2.57, 45.35], [0.98, 5.85, 43.66], [0.38, 1.27, 43.66], [2.48, 4.25, 43.66], [-2.02, 3.76, 43.66], [2.31, 3.22, 41.98], [-0.98, 3.93, 41.98], [-0.34, 5.76, 41.98], [0.47, 2.59, 41.98], [0.98, 5.85, 40.3], [0.38, 1.27, 40.3], [2.48, 4.25, 40.3], [-2.02, 3.76, 40.3], [2.31, 3.22, 38.63], [-0.98, 3.93, 38.62], [-0.34, 5.76, 38.62], [0.47, 2.59, 38.63], [0.98, 5.85, 36.95], [0.38, 1.27, 36.95], [2.48, 4.25, 36.95], [-2.02, 3.76, 36.95], [2.31, 3.22, 35.27], [-0.98, 3.93, 35.27], [-0.34, 5.76, 35.27], [0.47, 2.59, 35.27], [0.98, 5.85, 33.59], [0.38, 1.27, 33.59], [2.48, 4.25, 33.59], [-2.02, 3.76, 33.59], [2.31, 3.22, 31.91], [-0.98, 3.93, 31.91], [-0.34, 5.76, 31.91], [0.47, 2.59, 31.91], [0.99, 5.86, 30.24], [0.37, 1.28, 30.22], [2.47, 4.26, 30.27], [-2.01, 3.78, 30.23], [2.3, 3.25, 28.57], [-0.94, 3.96, 28.59], [-0.33, 5.81, 28.53], [0.47, 2.59, 28.5], [1.11, 5.89, 26.95], [0.35, 1.18, 26.87], [2.45, 4.31, 27.01], [-1.97, 3.84, 26.91]], "largest_force_eV_per_A": 0.02}, "notes_on_the_results": {"warnings": ["ZnSe's bare levels, and so the dipole, are those of its partly filled plane, and may be far from a real surface's. So may the line-up, where the crystals hardly bond.", "Alone, the slab of ZnSe has rearranged, moving an atom of Zn by 1.2 Å. Its bare levels are that slab's, and the work is measured against it."]}, "run_times": ["structure search with the learned potential PET-MAD and D3 (84 atoms): 179 s on 16 vCPUs (AMD EPYC).", "r²SCAN+rVV10 potentials and edges of a bulk crystal in our DFT code, 2 runs (2 to 8 atoms): 4 to 5 s each on 16 vCPUs (AMD EPYC, Intel Xeon).", "HSE06 band edges of a bulk crystal in our DFT code, 2 runs (2 to 8 atoms): 6 to 22 s each on 16 vCPUs (AMD EPYC).", "r²SCAN+rVV10 relaxation of a slab in our DFT code, 7 runs (28 to 84 atoms): 26 to 423 s each on 16 vCPUs (AMD EPYC, Intel Xeon).", "r²SCAN+rVV10 single point of a slab in our DFT code, 7 runs (28 to 84 atoms): 14 to 101 s each on 16 vCPUs (AMD EPYC)."]}